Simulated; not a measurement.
{"material": "amorphous Si₈₀La₈Mg₆Ti₆ oxide", "family": "silicate, aluminate and oxynitride glasses", "design": {"Al": 0, "Mg": 6, "Sr": 0, "La": 8, "Y": 0, "Sc": 0, "Ta": 0, "Ti": 6, "nitrogen": 0}, "nominal_atomic_percent": {"Si": 27.59, "La": 2.76, "Mg": 2.07, "Ti": 2.07, "O": 65.52}, "method": "One small cell of this glass, which a learned potential quenched from the melt. r²SCAN in the DFT code relaxed the atoms without spin, in a cell whose volume the potential had set, and HSE06 was run on the result. A gap lies between a cell's highest filled and lowest empty levels at Γ, so tail and defect states count. The formation energy is from the elements' crystals and O₂ and N₂ molecules, with no correction. The quench is many orders of magnitude faster than any real melt's, and the glass has no hydrogen or pores, so a deposited film may be denser or lighter. This composition may crystallise or unmix when it is really melted.", "check_against_measurements": "None of these values has been checked against measurements.", "atoms_in_the_cell": {"La": 2, "Mg": 1, "O": 52, "Si": 22, "Ti": 2}, "shows_crystalline_order": false, "formation_energy_ev_per_atom": -2.97, "r2scan_gap_ev": 3.667, "hse06_gap_ev": 4.983, "relaxation": {"converged": true, "steps": 12, "energy_change_ev": -0.106, "largest_force_left_ev_per_angstrom": 0.043}, "structure_from_the_learned_potential": {"cubic_cell_side_angstrom": 10.627, "positions_angstrom": {"La": [[6.741, 0.523, 7.406], [3.196, 2.346, 6.596]], "Mg": [[9.738, 2.502, 6.103]], "O": [[10.489, 9.46, 8.7], [6.865, 9.367, 5.734], [4.471, 6.124, 1.234], [8.164, 2.967, 3.17], [3.674, 0.235, 2.059], [9.03, 8.115, 4.644], [4.979, 3.646, 7.37], [10.461, 1.694, 8.767], [2.677, 0.263, 4.622], [3.136, 8.344, 1.143], [3.428, 8.653, 7.82], [3.436, 4.022, 10.587], [4.39, 0.462, 7.581], [8.721, 0.761, 6.23], [5.613, 5.676, 9.234], [2.889, 6.885, 3.263], [6.251, 4.303, 0.539], [6.158, 3.956, 4.385], [6.88, 0.17, 9.538], [8.055, 5.679, 3.69], [9.424, 6.884, 7.771], [3.788, 4.871, 4.663], [4.314, 2.084, 4.151], [8.05, 4.702, 9.111], [3.646, 10.206, 10.039], [9.098, 7.415, 2.108], [7.541, 6.677, 0.148], [8.605, 0.352, 3.485], [1.943, 0.26, 8.25], [9.971, 3.898, 7.587], [4.445, 3.75, 2.296], [9.656, 1.812, 1.417], [7.185, 0.983, 1.434], [0.885, 0.465, 0.124], [6.792, 8.035, 3.405], [1.898, 5.727, 1.123], [8.508, 4.018, 5.635], [1.356, 7.213, 8.293], [0.971, 0.793, 2.782], [1.494, 2.892, 1.339], [1.855, 3.224, 7.979], [6.716, 5.631, 6.951], [5.615, 9.529, 0.924], [8.198, 9.246, 0.527], [0.644, 4.168, 9.982], [10.022, 7.494, 10.247], [0.848, 2.041, 5.241], [0.152, 10.122, 4.953], [3.888, 6.073, 7.562], [5.077, 10.048, 4.075], [2.429, 7.001, 5.821], [4.837, 7.504, 4.977]], "Si": [[8.379, 1.542, 2.386], [6.937, 5.345, 10.096], [1.864, 4.218, 0.439], [8.718, 7.715, 0.574], [3.527, 6.55, 4.701], [1.088, 0.678, 4.395], [4.013, 9.711, 0.909], [2.748, 7.22, 7.415], [5.888, 8.713, 4.59], [3.392, 10.143, 8.45], [10.48, 7.769, 8.702], [3.965, 0.494, 3.641], [0.617, 1.504, 1.382], [0.566, 0.261, 9.147], [6.968, 10.312, 0.437], [7.753, 4.175, 4.208], [8.257, 7.286, 3.488], [4.682, 4.54, 0.903], [0.41, 3.276, 8.63], [5.289, 5.199, 7.7], [4.679, 3.709, 3.864], [3.05, 6.795, 1.659]], "Ti": [[8.512, 5.258, 7.417], [8.946, 9.984, 4.973]]}}, "structure_relaxed_by_dft": {"cubic_cell_side_angstrom": 10.627, "positions_angstrom": {"La": [[6.773, 0.288, 7.414], [3.227, 2.381, 6.61]], "Mg": [[9.74, 2.462, 6.137]], "O": [[10.491, 9.489, 8.728], [6.796, 9.247, 5.767], [4.453, 6.122, 1.253], [8.147, 2.916, 3.218], [3.687, 0.233, 2.039], [9.04, 8.088, 4.674], [4.952, 3.752, 7.341], [10.472, 1.718, 8.721], [2.717, 0.286, 4.604], [3.13, 8.343, 1.159], [3.368, 8.711, 7.742], [3.427, 4.053, 10.563], [4.405, 0.483, 7.587], [8.741, 0.669, 6.224], [5.589, 5.733, 9.244], [2.831, 6.851, 3.251], [6.241, 4.331, 0.527], [6.142, 4.035, 4.332], [6.866, 0.093, 9.579], [8.126, 5.641, 3.748], [9.396, 6.947, 7.793], [3.747, 4.827, 4.639], [4.38, 2.074, 4.136], [8.024, 4.753, 9.102], [3.687, 10.154, 10.022], [9.116, 7.362, 2.137], [7.536, 6.701, 0.163], [8.678, 0.323, 3.464], [1.958, 0.31, 8.281], [9.94, 3.938, 7.587], [4.419, 3.735, 2.262], [9.654, 1.838, 1.42], [7.193, 0.946, 1.467], [0.886, 0.526, 0.125], [6.804, 7.969, 3.417], [1.875, 5.755, 1.086], [8.437, 3.925, 5.682], [1.34, 7.234, 8.287], [0.983, 0.855, 2.793], [1.483, 2.941, 1.339], [1.828, 3.297, 7.896], [6.73, 5.724, 6.992], [5.625, 9.478, 0.975], [8.226, 9.233, 0.587], [0.649, 4.177, 9.951], [10.036, 7.493, 10.273], [0.859, 2.011, 5.291], [0.23, 10.088, 4.913], [3.893, 6.162, 7.546], [5.095, 10.004, 4.035], [2.374, 6.978, 5.799], [4.792, 7.45, 4.934]], "Si": [[8.396, 1.526, 2.396], [6.913, 5.394, 10.097], [1.855, 4.246, 0.416], [8.738, 7.699, 0.612], [3.474, 6.51, 4.683], [1.131, 0.699, 4.399], [4.026, 9.69, 0.908], [2.717, 7.261, 7.38], [5.873, 8.646, 4.577], [3.395, 10.173, 8.433], [10.472, 7.788, 8.728], [4.002, 0.484, 3.622], [0.619, 1.552, 1.391], [0.572, 0.302, 9.155], [6.975, 10.267, 0.481], [7.75, 4.146, 4.237], [8.281, 7.249, 3.526], [4.667, 4.552, 0.89], [0.406, 3.31, 8.593], [5.275, 5.283, 7.703], [4.678, 3.704, 3.826], [3.031, 6.792, 1.655]], "Ti": [[8.494, 5.304, 7.423], [9.051, 9.962, 4.935]]}}, "run_times": ["a learned potential's quench at 7 K/ps in LAMMPS, 4 melts to a run, 4 runs (400 to 401 atoms): 3,210 to 4,188 s each on 4 vCPUs (AMD EPYC).", "a learned potential's quench of 6 small cells in LAMMPS (81 atoms): 187 s on 4 vCPUs (AMD EPYC).", "r²SCAN relaxation, 6 runs (78 to 81 atoms): 29 to 46 s each on 16 vCPUs (AMD EPYC).", "r²SCAN single point, 6 runs (78 to 81 atoms): 6 to 12 s each on 16 vCPUs (AMD EPYC, Intel Xeon).", "HSE06 single point, 6 runs (78 to 81 atoms): 11 to 19 s each on 16 vCPUs (AMD EPYC)."]}